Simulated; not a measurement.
{"formula": "Ba5MnN5", "space_group": "C2/m", "property": "effective masses", "method": {"name": "r²SCAN without spin–orbit coupling or phonons, as the bare bands' conductivity masses, averaged over each edge's carriers at 300 K", "program": "The DFT code and BoltzTraP2 26.3.1"}, "notes": ["A carrier's mass is the harmonic mean over directions.", "The distance to the next band is the least at one k-point, among the states within 0.1 eV of the edge.", "The masses are averaged over magnetic domains.", "The moments are held in their order, which a real crystal may have lost at 300 K. Another order, even of nearly the same energy, can halve or double a heavy mass.", "The remaining notes are on the crystal's structure and ground state.", "r²SCAN can choose the wrong magnetic order, or give one to a crystal that really has none."], "caution": "Some of these results are doubtful; see the notes after them.", "values": {"electron_mass_mₑ": 5.3, "electron_masses_by_direction_mₑ": {"along [101]": 4.2, "along b": 5.5, "at 6° from [10−1]": 6.5}, "electron_density_of_states_mass_mₑ": 4.8, "effective_density_of_conduction_states_at_300_K_per_cm3": 2.7e+20, "distance_to_the_next_conduction_band_of_its_spin_eV": 0.02, "hole_mass_mₑ": 5.3, "hole_masses_by_direction_mₑ": {"at 9° from [10−1]": 3.2, "at 3° from [101]": 6.1, "along b": 11}, "hole_density_of_states_mass_mₑ": 6.6, "effective_density_of_valence_states_at_300_K_per_cm3": 4.2e+20, "distance_to_the_next_valence_band_of_its_spin_eV": 0.03}, "structure": {"cell": {"a": 10.51, "b": 11.713, "c": 9.437, "beta": 111.1}, "sites": [["Ba", "4i", 0.0757, 0, 0.2026], ["Ba", "4i", 0.3345, 0, 0.0086], ["Ba", "4i", 0.3875, 0, 0.6145], ["Ba", "8j", 0.1724, 0.2645, 0.7584], ["Mn", "4g", 0, 0.2428, 0], ["N", "4i", 0.3508, 0, 0.3113], ["N", "8j", 0.0602, 0.3264, 0.1606], ["N", "8j", 0.1293, 0.153, 0.9935]], "relaxed_in": "r²SCAN", "starting_structure": "a guess, made by putting other elements into another crystal's structure, and relaxing or resizing it with learned potentials"}, "ground_state": {"method": "r²SCAN", "program": "dft", "energy_above_hull_meV_per_atom": 0, "magnetic_order": "antiferromagnetic"}, "notes_on_the_results": {"notes": ["The gap of these bands, 0.13 eV, is well under HSE06's, 0.56, but HSE06 can overstate the gaps of such compounds, so either may be the nearer.", "The real crystal may be a metal, without these band edges.", "The magnetic cell is twice as large as the crystal's primitive cell. That folds the bands, so the next band can be the same one, brought from another wavevector.", "The remaining notes are on the crystal's structure and ground state.", "Calculated moments can open a gap as narrow as this crystal's in one that is really a metal, as r²SCAN's do in TaSe₂, though a real gap may also be wider."], "on_the_method": {"known_error": "We have no test on magnets or on bands as narrow as its electrons' and holes', whose masses depend strongly on the functional, and whose real carriers often hop as small polarons."}}, "run_times": {"this_property": ["r²SCAN single point with band energies, 6 runs (44 atoms, 120 k-points, spin-polarised): from 3.4 min (bands at 1 k-point) to 9.6 min (bands at 320 k-points) on 16 vCPUs (AMD EPYC), summing to 42 min.", "BoltzTraP2, band interpolation and Boltzmann transport (44 atoms, 18 bands, 525 irreducible k-points): 6 s on 4 vCPUs (AMD EPYC).", "Together these used 11 vCPU-hours."]}}